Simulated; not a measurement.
{"formula": "Ag3BiS3", "space_group": "R3c", "property": "phonon spectrum", "method": {"name": "harmonic phonons by finite displacements in r²SCAN", "program": "Our DFT code for the forces and phonopy 4.13 for the interpolation, with our own scripts for the force constants and sums", "known_error": "In our tests of r²SCAN, 11 of 136 crystals with a measured structure had an imaginary mode, and in 7 crystals whose lowest mode was at 20i to 73i cm⁻¹, VASP's lay within 9 cm⁻¹ of it."}, "notes": ["The LO–TO splitting is from Born charges and ε∞ found by perturbation theory in our DFT code with r²SCAN.", "The zone's boundary is listed only where a wave doubles the cell.", "A negative frequency is an imaginary one.", "Wavevectors q are in the reciprocal axes of the conventional cell. After ≡ comes the shortest equivalent one.", "The vibrations are calculated without spin–orbit coupling, which can shift them with such heavy atoms.", "The remaining notes are on the crystal's structure and ground state.", "r²SCAN puts Cu's and Ag's filled d levels too high, so such a compound's gap is typically 0.6 to 1.1 eV too narrow, and can close.", "With spin–orbit coupling a gap in r²SCAN is usually too narrow, so it needn't be nearer the real one than the gap without."], "caution": "Some of these results are doubtful; see the notes after them.", "values": {"has_imaginary_modes": true, "most_imaginary_frequency_cm-1": -9, "most_imaginary_at": "q = (0, 1/2, 1/4)", "highest_frequency_cm-1": 312, "optical_frequencies_at_gamma_cm-1": [20, 21, 21, 29, 29, 30, 40, 43, 44, 44, 47, 47, 52, 58, 58, 83, 83, 86, 86, 90, 104, 191, 208, 208, 216, 216, 227, 227, 230, 237, 245, 267, 267, 274, 274, 294, 304, 304, 312], "frequencies_at_zone_boundary_cm-1": {"q = (0, 1/2, 1) ≡ (1/2, 1/2, 0)": [11, 19, 20, 23, 28, 30, 32, 35, 36, 37, 42, 46, 48, 50, 53, 55, 59, 60, 74, 79, 79, 89, 93, 98, 199, 200, 206, 219, 221, 226, 231, 232, 248, 252, 257, 262, 278, 279, 296, 296, 308, 310], "q = (1/2, 0, 1/2)": [12, 12, 23, 23, 27, 27, 29, 29, 39, 39, 40, 40, 46, 46, 55, 55, 58, 58, 75, 75, 92, 92, 93, 93, 204, 204, 209, 209, 222, 222, 234, 234, 247, 247, 265, 265, 277, 277, 295, 295, 312, 312], "q = (0, 0, 3/2) ≡ (0, 1, 1/2)": [22, 22, 22, 22, 24, 24, 38, 38, 38, 38, 47, 47, 50, 50, 50, 50, 62, 62, 84, 84, 84, 84, 84, 84, 202, 202, 202, 202, 223, 223, 246, 246, 246, 246, 253, 253, 288, 288, 288, 288, 308, 308]}, "dispersion_cm-1": {"(ζ, 0, 0)": {"ζ = 0": [0, 0, 0, 20, 21, 23, 29, 29, 30, 40, 43, 44, 46, 47, 47, 52, 58, 58, 83, 83, 86, 89, 90, 104, 191, 208, 208, 216, 217, 227, 230, 237, 243, 245, 267, 267, 274, 287, 294, 304, 307, 312], "ζ = 1/2*": [-9, 17, 20, 24, 27, 27, 30, 33, 38, 38, 42, 42, 46, 49, 52, 54, 56, 59, 76, 81, 85, 88, 95, 98, 200, 202, 210, 213, 215, 225, 233, 234, 247, 247, 261, 264, 280, 283, 294, 296, 309, 311], "ζ = 3/4*": [3, 18, 22, 25, 27, 30, 33, 34, 36, 37, 41, 46, 48, 51, 52, 54, 58, 60, 74, 76, 85, 89, 95, 95, 197, 200, 213, 213, 219, 220, 232, 235, 251, 251, 257, 261, 280, 280, 296, 297, 308, 309], "ζ = 3/2": [11, 19, 20, 23, 28, 30, 32, 35, 36, 37, 42, 46, 48, 50, 53, 55, 59, 60, 74, 79, 79, 89, 93, 98, 199, 200, 206, 219, 221, 226, 231, 232, 248, 252, 257, 262, 278, 279, 296, 296, 308, 310]}, "(ζ, ζ, 0)": {"ζ = 0": [0, 0, 0, 20, 21, 23, 29, 29, 30, 40, 43, 44, 46, 47, 47, 52, 58, 58, 83, 83, 86, 89, 90, 104, 191, 208, 208, 216, 217, 227, 230, 237, 243, 245, 267, 267, 274, 287, 294, 304, 307, 312], "ζ = 7/24*": [-7, 17, 20, 24, 26, 27, 31, 32, 37, 39, 41, 43, 45, 49, 52, 54, 55, 59, 77, 81, 83, 89, 95, 98, 200, 202, 211, 211, 219, 225, 232, 235, 245, 249, 261, 264, 279, 284, 292, 297, 309, 311], "ζ = 1/3*": [-6, 18, 20, 24, 27, 27, 32, 33, 36, 38, 41, 44, 46, 49, 53, 55, 56, 59, 76, 79, 83, 89, 94, 98, 200, 202, 209, 213, 220, 224, 231, 236, 246, 250, 260, 263, 279, 283, 293, 296, 310, 310], "ζ = 1/2": [11, 19, 20, 23, 28, 30, 32, 35, 36, 37, 42, 46, 48, 50, 53, 55, 59, 60, 74, 79, 79, 89, 93, 98, 199, 200, 206, 219, 221, 226, 231, 232, 248, 252, 257, 262, 278, 279, 296, 296, 308, 310]}, "(0, 0, ζ)": {"ζ = 0": [0, 0, 0, 20, 21, 21, 29, 29, 33, 41, 43, 44, 44, 47, 47, 52, 58, 58, 83, 83, 86, 86, 94, 104, 191, 208, 208, 216, 216, 227, 227, 230, 245, 250, 267, 267, 274, 274, 304, 304, 307, 312], "ζ = 3/4*": [16, 16, 18, 26, 26, 31, 33, 33, 39, 39, 40, 44, 50, 50, 53, 54, 54, 54, 73, 73, 88, 92, 96, 96, 198, 198, 212, 219, 219, 222, 229, 229, 251, 254, 259, 259, 277, 277, 302, 302, 306, 308], "ζ = 3/2": [22, 22, 22, 22, 24, 24, 38, 38, 38, 38, 47, 47, 50, 50, 50, 50, 62, 62, 84, 84, 84, 84, 84, 84, 202, 202, 202, 202, 223, 223, 246, 246, 246, 246, 253, 253, 288, 288, 288, 288, 308, 308]}}, "density_of_states": {"bin_width_cm-1": 20, "percent_of_modes": [5, 18, 18, 5, 10, 0, 0, 0, 0, 2, 9, 8, 7, 6, 6, 5], "percent_imaginary": 0.4}, "mean_frequency_cm-1": null, "zero_point_energy_meV_per_atom": null, "vibrational_entropy_J_per_K_mol_atoms": null, "isochoric_heat_capacity_J_per_K_mol_atoms": null}, "structure": {"cell": {"a": 11.275, "c": 8.705}, "sites": [["Ag", "18b", 0.0344, 0.3006, 0], ["Bi", "6a", 0, 0, 0.3194], ["S", "18b", 0.2132, 0.4414, 0.3288]], "relaxed_in": "r²SCAN", "starting_structure": "a guess, made by putting other elements into another crystal's structure, and relaxing or resizing it with learned potentials"}, "ground_state": {"method": "r²SCAN", "program": "our DFT code", "energy_above_hull_meV_per_atom": 16, "magnetic_order": "none"}, "notes_on_the_results": {"notes": ["The force constants are from frozen waves at 4 distinct wavevectors, on a superlattice that is at least 14 Å across. One more wave was calculated, where the interpolation was imaginary.", "There are imaginary modes at 1 of the 5 wavevectors that were calculated. The lowest calculated mode is 9i cm⁻¹ at q = (0, 1/2, 1/4). It has 81% of its kinetic energy on Ag and 12% on Bi, and moves the atoms mostly perpendicular to c. Ag moves furthest. So the crystal would probably distort at 0 K, unless zero-point motion prevents it. Heat can make such a structure stable, which harmonic phonons can't show.", "The optical frequencies at Γ are without the shift of the longitudinal modes, which takes none above the highest.", "The sums over the modes don't count as values, since they need every mode to be real. With every imaginary mode, which is 0.4% of all, taken as a real one of the same size, the sums over the zone give a mean frequency of 136 cm⁻¹, a zero-point energy of 25.3 meV per atom, and at 298 K an entropy of 46.4 and a heat capacity of 23.6 J/(K·mol of atoms). The lowest gap in the spectrum runs from 63 to 72 cm⁻¹.", "The dispersion's lines are in the reciprocal axes of the conventional cell, and run from Γ up to the wave that doubles the primitive cell. A point with * is interpolated, which is least sure for the lowest branches, and can make a real mode imaginary. At ζ = 0 the longitudinal modes have their shift for that direction. Here the interpolation may well make the lowest modes too soft.", "The remaining notes are on the crystal's structure and ground state.", "Another structure of this formula, one built by analogy with a form of Ag₃SbS₃, in space group P2_1/c, lies 11 meV per atom below the crystal."]}, "run_times": {"this_property": ["Our DFT code, r²SCAN single point, 2 runs (14 atoms): 51 s (128 k-points) and 97 s (96 k-points) on 4 vCPUs (Intel Xeon).", "Our DFT code, r²SCAN single point, 84 runs: from 12 s (14 atoms, 128 k-points) to 6.5 min (56 atoms, 24 k-points) on 16 vCPUs, summing to 95 min.", "Our DFT code, r²SCAN DFPT permittivity and Born charges with their ground state (14 atoms, 54 k-points, further k-points of its own for the field's response): 20 s on 16 vCPUs (AMD EPYC).", "phonopy, phonon spectrum and thermal properties from given force constants (14 atoms): 3 s on 4 vCPUs (AMD EPYC).", "phonopy, phonon density of states from given force constants (14 atoms): 2 s on 4 vCPUs (AMD EPYC).", "phonopy, phonon dispersion from given force constants (14 atoms): 2 s on 4 vCPUs (AMD EPYC).", "Together these used 26 vCPU-hours."]}}